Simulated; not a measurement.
{"property": "local vibrational modes of a defect", "host": "monoclinic HfO₂", "formula": "HfO2", "defect": "Si on a site of Hf paired with Si on a site of Hf", "symbol": "Si_Hf–Si_Hf", "charge": "-2", "space_group_of_the_host": "P2_1/c", "series": ["Local modes of Si on a site of Hf paired with another defect, in monoclinic HfO₂", "Local modes of Si_Hf–Si_Hf in monoclinic HfO₂, by charge", "Local modes of Si_Hf–Si_Hf(-2) across hosts"], "method": "Every value is calculated by DFT, and not measured, in the plane-wave PAW program VASP 6.6.1, and is in the meta-GGA r²SCAN unless it's under another method's name. The cell has 96 sites, on the lattice of r²SCAN in our DFT code, with one mean-value k-point, a cutoff of 500 eV and the PAW files Hf_sv_GW, O_GW_new and Si. Its charge has a uniform background, and its forces no correction for that. Each run began with a rough one in PBEsol, from neutral atoms, whose mismatch in charge can set off a BRMIX warning there. The form and spin that it starts from were the lowest at this charge in HSE06, in a search of many sites, shapes and spins in our DFT code, on an earlier build, in which this charge is stable for some Fermi levels. That leaves out states whose carrier spreads into the host's bands. Such a search misses a lower form in about 4% of cases. r²SCAN relaxed that start, and moved each light atom (Si#1 and Si#2) by ±0.02 Å along three axes. The other force constants began as the perfect supercell's in r²SCAN, with guessed springs for new bonds. Those that a local mode needs were then calculated, by further moves along it, until at least 95% of it lay along calculated moves. That analysis is by our own code. To compare methods, the screened hybrid HSE06 and the GGAs PBEsol and RPBE were each set to relax the defect in that cell, and to move it there along the highest of those modes, up to three (only the highest of a degenerate set), allowing for a small change in their shape. All keep that one lattice. Each method's own would change its values. There is no dispersion term, spin–orbit coupling, temperature or zero-point expansion of the lattice.", "lab_check": "For modes of heavier atoms, r²SCAN passed a check against 45 measured lines in semiconductors, with none in an oxide. It found no mode for one. Its harmonic values of the rest were 2.0% off on average and 9% at worst, and its changes between defects in one host were 8% off, with the right sign in 269 of the 270 that were over 3%. HSE06 was about 2% off, and PBEsol and RPBE 3 to 4% too low. Over both H and heavier atoms, 45 isotope shifts were 4.6% off. Most of the measured lines were read in abstracts, reviews and tables, and no mode in a gap of the host's bands was among them.", "known_error": "In 95 defects in oxides, nitrides and other crystals with wide gaps, a cell of about twice this size changed local modes by 0.5% on average and 2.6% at most, but for one that relaxed otherwise. A 2×2×2 k-mesh changed those of about 120 defects by 0.2% on average and 3% at most. Harder PAW files at 950 eV changed 115 defects' modes by 0.5% on average and 7% at most. Moving every atom changed three defects' by at most 0.2%. A mode near a band's edge can count as local in one cell and not in another, and one can be missed if it's weakly localised, above all in a gap, or if it lies mostly on a displaced neighbour. Under 1,000 cm⁻¹ HSE06's values, which come from its forces, are now and then rough. ", "definitions": "A local mode here lies outside the perfect crystal's phonon bands (over 1% above their top, or in a gap and 2.5% clear of them), and has at least 30% of its kinetic energy on the light atoms and their neighbours. The defect's other atoms may have modes of their own, which are given apart, and only where they were calculated and lie over 2% above the bands. The point group is that of the atoms within about 3 Å of the defect, to 0.05 Å. Modes that it makes degenerate are given as one, at their mean, since the cell's shape and its k-points can split them, and can lower the point group too. Wavenumbers are harmonic unless they're called anharmonic, and are for each element's commonest isotope. Whether a mode shows in infrared absorption or Raman scattering isn't calculated. A light atom's force constants and own wavenumbers are with every other atom held, along its three principal axes, and aren't lines of a spectrum. Its quartiles are those of the wavenumbers among which its kinetic energy along that axis is shared once all atoms move. Inside the host's bands these are rough, since they rest mostly on the perfect crystal's force constants, and are no sharp lines. A small v is a vacancy.", "structure_in_r²SCAN": {"shape": "One Si lies 0.51 Å from a 7-fold site of Hf, with 4 O at 1.65 to 1.72 Å. One Si lies 0.47 Å from a 7-fold site of Hf, with 3 O at 1.75 to 1.80 Å. Those two atoms are 3.91 Å apart.", "point_group": "C1", "atoms_Å": {"Si#1": "0.000 0.000 0.000", "Si#2": "0.344 -3.079 -2.388", "O#3": "-1.103 -0.791 -0.943", "O#4": "1.269 -1.043 0.226", "O#5": "0.603 1.363 -0.740", "O#6": "0.129 0.557 1.619", "O#7": "1.757 -2.046 -2.319", "O#8": "1.086 -4.440 -3.248", "O#9": "0.746 -3.717 -0.751"}, "largest_force_left_eV/Å": 0.005}, "electrons_in_r²SCAN": {"net_spin_μB": 0, "least_gap_within_one_spin_at_the_k_point_eV": 1.6, "energies_of_other_net_spins_above_it_unrelaxed_eV": {"2 μB": 1.78}}, "top_of_the_host's_phonon_bands_in_r²SCAN": "820 cm⁻¹, from the force constants of a perfect cell of 144 sites. Those lack the long-range field of the longest longitudinal optical waves, which may lie higher, or in a gap. Without that field a gap among the optical bands can also close, and a mode in it then isn't listed.", "local_modes": [{"r²SCAN_wavenumber_cm⁻¹": 910, "degeneracy": 1, "lies": "11% above the host's phonon bands", "motion": "It mainly stretches O#4–Si#1.", "shares_of_its_kinetic_energy": {"O#4": 0.71, "Si#1": 0.17, "O#6": 0.06}, "moves_for_a_longest_of_1": {"Si#1": "-0.29 0.18 -0.13", "O#4": "0.73 -0.68 -0.01", "O#5": "0.03 0.08 -0.05", "O#6": "-0.06 0.14 0.24", "O#7": "0.03 -0.01 0.07", "O#9": "0.09 0.06 0.02"}, "changes_of_bonds_with_those_moves": {"Si#1–O#3": -0.22, "Si#1–O#4": 1.34, "Si#1–O#6": 0.36}, "isotopes_in_r²SCAN": [{"change": "³⁰Si in place of ²⁸Si at Si#1 and Si#2", "wavenumber_cm⁻¹": 905, "shift_cm⁻¹": -4.9}, {"change": "¹⁸O in place of ¹⁶O at O#4", "wavenumber_cm⁻¹": 876, "shift_cm⁻¹": -34.4}], "by_method_cm⁻¹": {"r²SCAN": 910, "HSE06": 913, "PBEsol": 871, "RPBE": 867}, "methods'_range_as_%_of_their_mean": 5.2}, {"r²SCAN_wavenumber_cm⁻¹": 859, "degeneracy": 1, "lies": "5% above the host's phonon bands, but so near them that the longest longitudinal optical waves, which the cell lacks, may reach it", "motion": "It mainly stretches O#5–Si#1.", "shares_of_its_kinetic_energy": {"O#5": 0.43, "Si#1": 0.33, "O#3": 0.08, "O#6": 0.03}, "moves_for_a_longest_of_1": {"Si#1": "-0.29 -0.59 -0.03", "O#3": "0.30 0.20 0.23", "O#4": "-0.09 0.10 -0.01", "O#5": "0.34 0.79 -0.51", "O#6": "0.00 0.11 0.25", "O#7": "0.06 0.06 -0.03", "O#8": "0.04 -0.06 -0.03", "O#9": "-0.03 -0.05 0.03"}, "changes_of_bonds_with_those_moves": {"Si#1–O#3": -0.93, "Si#1–O#4": -0.28, "Si#1–O#5": 1.57, "Si#1–O#6": 0.51, "Si#2–O#8": 0.1}, "isotopes_in_r²SCAN": [{"change": "³⁰Si in place of ²⁸Si at Si#1 and Si#2", "wavenumber_cm⁻¹": 850, "shift_cm⁻¹": -9.0}, {"change": "¹⁸O in place of ¹⁶O at O#5", "wavenumber_cm⁻¹": 846, "shift_cm⁻¹": -13.5}], "by_method_cm⁻¹": {"r²SCAN": 859, "HSE06": 867, "PBEsol": 817, "RPBE": 807}, "methods'_range_as_%_of_their_mean": 7.3}], "light_atoms_in_r²SCAN": [{"atom": "Si#1", "neighbours_Å": {"O#3": 1.653, "O#4": 1.658, "O#5": 1.664, "O#6": 1.717}, "principal_axes": [{"axis": "0.71 0.27 0.66", "force_constant_eV/Å²": 43.1, "own_wavenumber_cm⁻¹": 647, "quartiles_cm⁻¹": [360, 640, 830]}, {"axis": "-0.10 0.96 -0.28", "force_constant_eV/Å²": 36.8, "own_wavenumber_cm⁻¹": 598, "quartiles_cm⁻¹": [350, 510, 860]}, {"axis": "0.70 -0.13 -0.70", "force_constant_eV/Å²": 24.9, "own_wavenumber_cm⁻¹": 492, "quartiles_cm⁻¹": [260, 400, 650]}]}, {"atom": "Si#2", "neighbours_Å": {"O#7": 1.752, "O#8": 1.773, "O#9": 1.802}, "principal_axes": [{"axis": "-0.86 -0.31 -0.40", "force_constant_eV/Å²": 21.1, "own_wavenumber_cm⁻¹": 453, "quartiles_cm⁻¹": [380, 410, 500]}, {"axis": "0.24 -0.95 0.20", "force_constant_eV/Å²": 16.8, "own_wavenumber_cm⁻¹": 404, "quartiles_cm⁻¹": [310, 380, 410]}, {"axis": "-0.45 0.08 0.89", "force_constant_eV/Å²": 14.6, "own_wavenumber_cm⁻¹": 377, "quartiles_cm⁻¹": [250, 360, 410]}]}], "bonds_by_method_Å": {"mean from Si#1 to O#3, O#4, O#5 and O#6": {"r²SCAN": 1.673, "HSE06": 1.67, "PBEsol": 1.691, "RPBE": 1.699}, "mean from Si#2 to O#7, O#8 and O#9": {"r²SCAN": 1.776, "HSE06": 1.778, "PBEsol": 1.796, "RPBE": 1.797}}, "host_crystal": {"primitive_cell_Å": ["5.1136 0.0000 -0.0068", "0.0000 5.1816 0.0000", "-0.8647 0.0000 5.2237"], "supercell_matrices": {"96 sites": [[0, 0, -2], [2, 0, 1], [-1, -2, 0]]}}, "run_times": ["r²SCAN relaxation, force constants and local modes, in VASP, in the small cell (96 atoms): 3,620 s on 32 vCPUs (AMD EPYC).", "HSE06 relaxation and displacements, in VASP, in the small cell (96 atoms): 8,350 s on 32 vCPUs (AMD EPYC).", "PBEsol relaxation and displacements, in VASP, in the small cell (96 atoms): 1,099 s on 16 vCPUs (AMD EPYC).", "RPBE relaxation and displacements, in VASP, in the small cell (96 atoms): 2,151 s on 16 vCPUs (AMD EPYC).", "r²SCAN single point at another spin, in VASP, in the small cell (96 atoms): 182 s on 32 vCPUs (Intel Xeon)."]}